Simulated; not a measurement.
{"property": "nucleation of a metal on a surface: a small cluster", "metal": "Pd", "atoms": 3, "substrate": "Si(100)-(2×1), with one H on each dimer atom", "series": ["Pd clusters on Si(100)-(2×1), with one H on each dimer atom, by the number of atoms", "Clusters of 3 atoms on Si(100)-(2×1), with one H on each dimer atom, by the metal", "Clusters of 3 Pd atoms, by the substrate"], "slab": "The slab was cut from the bulk crystal, with 7 atomic layers and an H-capped back. The lowest 2 layers and their H are held. Its cell has 80 atoms. This is the flat monohydride, whereas a wafer that was last cleaned in HF is rougher and richer in H.", "method": "Plane-wave PAW DFT, with a dipole correction, a 2×2 k-mesh shifted off Γ and 0.03 eV of Gaussian smearing, from which the energies are extrapolated to none. r²SCAN+rVV10 (cutoff 510 eV) chose the structures. PBEsol (510 eV) and rev-vdW-DF2 (510 eV) relaxed those again wherever they give a value, with no wider search. All are on r²SCAN+rVV10's lattice. In the DFT code each final energy had a search for lower electronic states with collinear spins, which doesn't try every magnetic order. There is no spin–orbit, zero-point or thermal term, and no vibrations were calculated. The free atom is in each method's lowest state, which needn't be the real atom's.", "search": "The learned potentials PET-MAD-S v1.6.0 and PET-OMat-S v1.0.0 (with D3) and a third one relaxed 530 random, grown and altered starts, and any that split or came within 4.3 Å of its periodic image was dropped. r²SCAN+rVV10 at 450 eV on a 1×1 k-mesh shifted off Γ began to relax 8 of their low structures, and went on with 4, of which 2 had the full settings. A potential also chose some of the relaxations' steps, but every structure here ends on DFT's own forces (at most 0.06 eV/Å, or 0.08 in the other relaxed methods).", "definitions": "On the learned potentials most of this metal's clusters break bonds of this surface, so flat and heaped ones aren't compared. The energies are of the lowest structure that was met by relaxing clusters onto the surface, and include any reaction, so the binding against free atoms is only a lower bound. A positive binding is a gain.", "known_errors": "This method missed our own marks against measurements. In r²SCAN+rVV10, dimers' binding on metals had a median error of 47% (0.09 eV; always guessing the measured median gives 34%), too strong in 6 of 14, with the right sign in 10 of 11 changes over 0.1 eV. Lone atoms' binding, nearly all on metals, had a median error of 26% (0.53 eV; always guessing the measured median gives 15%), too strong in 21 of 26, with the right sign in 48 of 62 changes over 0.1 eV. Whether the flat cluster of six is the lower gave the observed wetting in 50 of 59 pairs, and wrongly said 'wets' in 9 and 'does not wet' in 0, while guessing that metals alone are wetted gets 50. No nitride, silica or passivated face was among these. A search of twice the effort from another seed, on 5 random pairs of this sort, ended over 0.1 eV lower for 3 of 10 structures and as much higher for 1 (by at most 0.6 eV, or 4% of that one's binding against free atoms).", "doubts": ["Bulk Pd is magnetic in r²SCAN+rVV10, which the real metal isn't.", "Some of these results are doubtful; see the notes after them."], "energies_eV": {"binding per atom, against lone adatoms": {"r²SCAN+rVV10": 0.02, "PBEsol": 0.0, "rev-vdW-DF2": 0.08}, "energy per atom over the bulk metal": {"r²SCAN+rVV10": 0.35, "PBEsol": 0.1, "rev-vdW-DF2": 0.36}, "binding per atom, against free atoms": {"r²SCAN+rVV10": 4.09, "PBEsol": 4.34, "rev-vdW-DF2": 3.67}}, "agreement_on_the_sign": {"binding per atom, against lone adatoms": "too close to tell, as a value is within 0.04 eV of zero"}, "structures_in_r²SCAN+rVV10": {"surface_cell_ang": [[10.87, 0.0], [0.0, 10.87]], "lowest": {"shape": "planar", "distances_between_neighbours_ang": [2.84, 2.89], "each_atom's_nearest_in_the_slab_ang": ["Si 2.42, Si 2.42, Si 2.43, Si 2.47, Si 2.53, Si 2.69", "Si 2.41, Si 2.43, Si 2.51, Si 2.53, Si 2.59", "Si 2.35, Si 2.40, Si 2.42"], "heights_over_the_clean_slab's_highest_atom_but_H_ang": [-2.72, -1.22, -0.52], "slab_bonds_parted": {"Si–Si": 1}, "largest_move_of_a_slab_atom_but_H_ang": 0.61, "bader_charge_e": -1.45, "atoms'_Hirshfeld_moments_muB": [0.0, 0.0, 0.0], "moment_of_the_cell_muB": 0.0, "highest_filled_and_lowest_empty_level_on_the_mesh_from_the_vacuum_eV": [-4.74, -3.58], "binding_within_the_cluster_lifted_off_and_frozen_eV": 2.73, "binding_of_that_frozen_cluster_to_the_slab_eV": 9.53, "distance_to_its_periodic_image_ang": 8.3, "atoms_from_its_middle_ang": ["Pd -0.16 -1.49 -1.23", "Pd 1.29 1.39 0.27", "Pd -1.14 0.10 0.97"], "nearest_slab_atoms_ang": ["Si -0.78 0.90 -1.21", "Si 1.01 -0.96 0.81", "Si 3.65 1.93 0.32", "Si -2.06 -0.67 -2.49", "Si -2.05 2.24 0.29", "Si 2.19 -2.08 -1.09", "Si 2.16 3.39 -0.97", "Si 2.88 0.11 1.76", "Si 0.82 -3.44 -2.52", "Si -0.59 -2.04 -3.83", "Si 0.81 2.08 -2.44", "Si -3.77 1.17 1.53", "Si -1.80 -3.47 0.30", "H -3.45 0.81 2.94", "Si -3.27 -2.04 -0.97", "Si -0.07 -2.79 1.78", "Si -0.56 -4.79 -1.21", "H 2.69 0.50 3.18"]}}, "lone_adatom": {"binding_against_the_free_atom_eV": {"r²SCAN+rVV10": 4.06, "PBEsol": 4.35, "rev-vdW-DF2": 3.59}, "in_r²SCAN+rVV10": {"each_atom's_nearest_in_the_slab_ang": ["Si 2.44, Si 2.44, Si 2.45, Si 2.45, Si 2.45, Si 2.70"], "heights_over_the_clean_slab's_highest_atom_but_H_ang": [-1.25], "largest_move_of_a_slab_atom_but_H_ang": 0.12, "bader_charge_e": -0.5, "atoms'_Hirshfeld_moments_muB": [0.0], "moment_of_the_cell_muB": 0.0, "highest_filled_and_lowest_empty_level_on_the_mesh_from_the_vacuum_eV": [-5.03, -3.57]}}, "free_atom's_unpaired_electrons": {"r²SCAN+rVV10": 0.0, "PBEsol": 0.0, "rev-vdW-DF2": 0.0, "HSE06+D3(BJ)": 0.0}, "bulk_metal_cohesive_energy_eV": {"r²SCAN+rVV10": 4.44, "PBEsol": 4.44, "rev-vdW-DF2": 4.02}, "clean_slab_in_r²SCAN+rVV10": {"band_edges_from_the_vacuum_on_a_2x2_mesh_through_Gamma_eV": [-5.19, -3.77]}, "other_runs": "Those of the lone adatom, the clean slab and the other references are in this pair's record of two atoms, and each smaller cluster's in its own.", "notes_on_the_results": {"doubts": ["The lone adatom lies 1.2 Å below the slab's highest atom but H, and so in the surface or a hollow of it.", "An atom of the lowest cluster of 2 lies 1.3 Å below the slab's highest atom but H, and so in the surface or a hollow of it.", "An atom of the lowest cluster lies 2.7 Å below the slab's highest atom but H, and so in the surface or a hollow of it.", "On the learned potentials, bonds of the slab parted under 100% of the clusters of four that were let down on it. Such structures are many, so a lower one may well have been missed, for the lone adatom too."]}, "run_times": ["relaxations with a learned potential, and not DFT, 2 runs (83 atoms): 12 to 30 s each on one shared H100.", "search for a cluster's structures on the learned potential PET-MAD-S v1.6.0 (83 atoms): 1,126 s on 8 vCPUs (AMD EPYC).", "search for a cluster's structures on the learned potential PET-OMat-S v1.0.0 (83 atoms): 558 s on 8 vCPUs (AMD EPYC).", "r²SCAN+rVV10 points of a first look at a cluster, in the DFT code, 4 runs (83 atoms): 69 to 135 s each on 8 vCPUs (AMD EPYC, AMD EPYC 9755, Intel Xeon).", "r²SCAN+rVV10 points of a first look at a cluster (first steps chosen on PET-MAD-S v1.6.0, corrected to them), in the DFT code, 3 runs (83 atoms): 63 to 184 s each on 8 vCPUs (AMD EPYC, Intel Xeon).", "r²SCAN+rVV10 points of a first look at a cluster (first steps chosen on PET-OMat-S v1.0.0, corrected to them), in the DFT code (83 atoms): 100 s on 8 vCPUs (AMD EPYC).", "r²SCAN+rVV10 points that relax a cluster (first steps chosen on PET-MAD-S v1.6.0, corrected to them), in the DFT code, 2 runs (83 atoms): 30 to 150 s each on 8 vCPUs (AMD EPYC, Intel Xeon).", "r²SCAN+rVV10 points that relax a cluster (first steps chosen on PET-OMat-S v1.0.0, corrected to them), in the DFT code (83 atoms): 27 s on 8 vCPUs (AMD EPYC).", "r²SCAN+rVV10 points that relax a cluster, with the search for lower states (first steps chosen on PET-MAD-S v1.6.0, corrected to them), in the DFT code (83 atoms): 456 s on 16 vCPUs (Intel Xeon).", "r²SCAN+rVV10 points that relax a cluster, with the search for lower states, in the DFT code (83 atoms): 155 s on 16 vCPUs (AMD EPYC).", "PBEsol points that relax a cluster, with the search for lower states (first steps chosen on PET-MAD-S v1.6.0, corrected to them), in the DFT code (83 atoms): 100 s on 16 vCPUs (AMD EPYC).", "rev-vdW-DF2 points that relax a cluster, with the search for lower states (first steps chosen on PET-MAD-S v1.6.0, corrected to them), in the DFT code (83 atoms): 80 s on 16 vCPUs (AMD EPYC).", "r²SCAN+rVV10 single points of a cluster lifted off its slab, with the search for lower states, in the DFT code (3 atoms): 185 s on 8 vCPUs (AMD EPYC 9755)."]}